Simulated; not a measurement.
{"series": "Adsorption of the hydrogen halides on β-Si₃N₄(0001) with 6.0 F and 6.0 NH per nm², beyond DFT", "what_changes": "the halogen", "about": "These values are gathered from the members' own records, and the series may have further members that aren't given here. A pair of members is compared in the methods that have both. The methods disagree on it if two put it in opposite orders, each by more than any stated margin, and it's otherwise too close to tell if one is within that margin. Signs are counted likewise. A percentage is null where the mean size is within the margin. Agreement between methods doesn't show that they're right.", "quantities": [{"quantity": "adsorption energy, in eV", "methods_and_checks": ["Plane-wave PAW DFT, with one adsorbate in a periodic slab's cell. A learned potential proposed the poses, r²SCAN+rVV10 relaxed the best, and the other functionals took its lowest structure, which they relaxed again on metals and left as it was elsewhere, so another form may be lower in them. Each value is for the lowest structure found in which the adsorbate stays whole, counted from the clean slab and the free adsorbate, and is negative for binding. A member that reacted in every start, or in effect in its lowest structure, is missing. Reactions weren't searched for and no barrier was calculated, so a member with no remark on a lower product may be only metastable too. Members can also differ in their cell, as each one's coverage shows, and unlike surfaces in their slab's thickness and in how fully they're ended. The methods beyond DFT are single points on r²SCAN+rVV10's structures. The RPA takes the whole slab and PBEsol's orbitals, and rSE adds renormalised single excitations. A CCSD(T)-corrected value is RPA+rSE's on the slab, or failing that r²SCAN+rVV10's, plus CCSD(T)'s difference from it on a capped cluster."], "members": [{"member": "HF", "note": "0.7 per nm²; hydrogen-bonded; in r²SCAN+rVV10 its class is unchecked against measurements; in CCSD(T) its class is unchecked against measurements", "CCSD(T)-corrected": -0.3, "RPA+rSE": -0.34, "RPA": -0.23, "r²SCAN+rVV10": -0.39, "rev-vdW-DF2": -0.31, "RPBE-D3": -0.28, "HSE06-D3": -0.31, "ωB97M-V": -0.33}, {"member": "HCl", "note": "0.7 per nm²; hydrogen-bonded; in r²SCAN+rVV10 its class is unchecked against measurements; in CCSD(T) its class is unchecked against measurements", "CCSD(T)-corrected": -0.23, "RPA+rSE": -0.24, "RPA": -0.17, "r²SCAN+rVV10": -0.26, "rev-vdW-DF2": -0.22, "RPBE-D3": -0.23, "HSE06-D3": -0.28, "ωB97M-V": -0.25}], "agreement": {"margin": 0.05, "all methods": {"on_each_member's_sign": {"agree": 2, "disagree": 0}, "on_each_pair's_order": {"agree": 0, "disagree": 0, "too_close_to_tell": 1}}, "RPA+rSE against CCSD(T)-corrected": {"on_each_member's_sign": {"agree": 2, "disagree": 0}, "on_each_pair's_order": {"agree": 1, "disagree": 0}, "mean_difference": -0.025, "mean_absolute_difference_as_percent_of_the_mean_size": 9.4, "mean_absolute_difference_in_changes_between_members_as_percent_of_their_mean_size": 42.9}, "RPA against CCSD(T)-corrected": {"on_each_member's_sign": {"agree": 2, "disagree": 0}, "on_each_pair's_order": {"agree": 1, "disagree": 0}, "mean_difference": 0.065, "mean_absolute_difference_as_percent_of_the_mean_size": 24.5, "mean_absolute_difference_in_changes_between_members_as_percent_of_their_mean_size": 14.3}, "r²SCAN+rVV10 against CCSD(T)-corrected": {"on_each_member's_sign": {"agree": 2, "disagree": 0}, "on_each_pair's_order": {"agree": 1, "disagree": 0}, "mean_difference": -0.06, "mean_absolute_difference_as_percent_of_the_mean_size": 22.6, "mean_absolute_difference_in_changes_between_members_as_percent_of_their_mean_size": 85.7}, "rev-vdW-DF2 against CCSD(T)-corrected": {"on_each_member's_sign": {"agree": 2, "disagree": 0}, "on_each_pair's_order": {"agree": 1, "disagree": 0}, "mean_difference": 0.0, "mean_absolute_difference_as_percent_of_the_mean_size": 3.8, "mean_absolute_difference_in_changes_between_members_as_percent_of_their_mean_size": 28.6}, "RPBE-D3 against CCSD(T)-corrected": {"on_each_member's_sign": {"agree": 2, "disagree": 0}, "on_each_pair's_order": {"agree": 0, "disagree": 0, "too_close_to_tell": 1}, "mean_difference": 0.01, "mean_absolute_difference_as_percent_of_the_mean_size": 3.8, "mean_absolute_difference_in_changes_between_members_as_percent_of_their_mean_size": 28.6}, "HSE06-D3 against CCSD(T)-corrected": {"on_each_member's_sign": {"agree": 2, "disagree": 0}, "on_each_pair's_order": {"agree": 0, "disagree": 0, "too_close_to_tell": 1}, "mean_difference": -0.03, "mean_absolute_difference_as_percent_of_the_mean_size": 11.3, "mean_absolute_difference_in_changes_between_members_as_percent_of_their_mean_size": 57.1}, "ωB97M-V against CCSD(T)-corrected": {"on_each_member's_sign": {"agree": 2, "disagree": 0}, "on_each_pair's_order": {"agree": 1, "disagree": 0}, "mean_difference": -0.025, "mean_absolute_difference_as_percent_of_the_mean_size": 9.4, "mean_absolute_difference_in_changes_between_members_as_percent_of_their_mean_size": 14.3}}}]}